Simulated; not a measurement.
{"series": "The ideal strength of rock-salt TiN in tension along [1 0 0], by pressure", "what_changes": "the hydrostatic pressure", "about": "These values are gathered from the members' own records, and the series may have further members that aren't given here. A pair of members is compared in the methods that have both. The methods disagree on it if two put it in opposite orders, each by more than any stated margin, and it's otherwise too close to tell if one is within that margin. Signs are counted likewise. A percentage is null where the mean size is within the margin. Agreement between methods doesn't show that they're right.", "quantities": [{"quantity": "the peak stress, in GPa", "methods_and_checks": [{"for": ["-2 GPa", "4 GPa", "8 GPa"], "about": "The ideal strength is the first peak of the true stress against the engineering strain, along a path that keeps the cell's periodicity and the symmetry that the load leaves. It is an upper bound for a crystal with no defects, and real ones usually fail far below it. Each functional followed its own path in VASP 6.6.1 (a patched build). Values of this sort haven't been checked against measurements."}, {"for": ["0 GPa"], "about": "The ideal strength is the first peak of the true stress against the engineering strain, along a path that keeps the cell's periodicity and the symmetry that the load leaves. It is an upper bound for a crystal with no defects, and real ones usually fail far below it. Each functional followed its own path in VASP 6.6.1 (a patched build). On the cases calculated so far, the main method missed its check against published measurements, most of them taken from abstracts or at second hand: the limit in tension should be at least the strength of the best whiskers, nanowires and sheets, and was 2.4 times that at the median of 31 axes. But it was over 10% below in 5, mostly fcc metals along [1 1 0], whose measurements are themselves doubtful. Over all, the order was right in 84% of the pairs whose measurements differ by over 30%."}], "members": [{"member": "-2 GPa", "note": "In r²SCAN the path becomes unstable at no more than 7.5% strain and 26.9 GPa, which is 83% of its highest stress, by a soft phonon at q = (0.5, 0, -0.5). Beyond that the crystal would leave this path. It may fail there, or turn into a less symmetric form that carries more, which wasn't followed.", "r2SCAN": 32.5, "PBEsol": 33.9, "RPBE": 26.9}, {"member": "0 GPa", "note": "In r²SCAN the path becomes unstable at about 7.6% strain and 28.1 GPa, which is 83% of its highest stress, by a soft phonon at q = (0.5, 0, -0.5). Beyond that the crystal would leave this path. It may fail there, or turn into a less symmetric form that carries more, which wasn't followed.", "r2SCAN": 34.1, "PBEsol": 35.6, "RPBE": 28.4}, {"member": "4 GPa", "note": "In r²SCAN the path becomes unstable at about 8.2% strain and 31.4 GPa, which is 84% of its highest stress, by a soft phonon at q = (0.5, 0, -0.5). Beyond that the crystal would leave this path. It may fail there, or turn into a less symmetric form that carries more, which wasn't followed.", "r2SCAN": 37.3, "PBEsol": 38.8, "RPBE": 31.4}, {"member": "8 GPa", "note": "In r²SCAN the path becomes unstable at about 8.7% strain and 34.4 GPa, which is 85% of its highest stress, by a soft phonon at q = (0.5, 0, -0.5). Beyond that the crystal would leave this path. It may fail there, or turn into a less symmetric form that carries more, which wasn't followed.", "r2SCAN": 40.5, "PBEsol": 42.1, "RPBE": 34.6}], "agreement": {"margin": 0.2, "all methods": {"on_each_member's_sign": {"agree": 4, "disagree": 0}, "on_each_pair's_order": {"agree": 6, "disagree": 0}}, "PBEsol against r2SCAN": {"on_each_member's_sign": {"agree": 4, "disagree": 0}, "on_each_pair's_order": {"agree": 6, "disagree": 0}, "mean_difference": 1.5, "mean_absolute_difference_as_percent_of_the_mean_size": 4.2, "mean_absolute_difference_in_changes_between_members_as_percent_of_their_mean_size": 2.2}, "RPBE against r2SCAN": {"on_each_member's_sign": {"agree": 4, "disagree": 0}, "on_each_pair's_order": {"agree": 6, "disagree": 0}, "mean_difference": -5.78, "mean_absolute_difference_as_percent_of_the_mean_size": 16.0, "mean_absolute_difference_in_changes_between_members_as_percent_of_their_mean_size": 4.0}}}, {"quantity": "the strain at the peak, in per cent", "methods_and_checks": [{"for": ["-2 GPa", "4 GPa", "8 GPa"], "about": "The ideal strength is the first peak of the true stress against the engineering strain, along a path that keeps the cell's periodicity and the symmetry that the load leaves. It is an upper bound for a crystal with no defects, and real ones usually fail far below it. Each functional followed its own path in VASP 6.6.1 (a patched build). Values of this sort haven't been checked against measurements."}, {"for": ["0 GPa"], "about": "The ideal strength is the first peak of the true stress against the engineering strain, along a path that keeps the cell's periodicity and the symmetry that the load leaves. It is an upper bound for a crystal with no defects, and real ones usually fail far below it. Each functional followed its own path in VASP 6.6.1 (a patched build). On the cases calculated so far, the main method missed its check against published measurements, most of them taken from abstracts or at second hand: the limit in tension should be at least the strength of the best whiskers, nanowires and sheets, and was 2.4 times that at the median of 31 axes. But it was over 10% below in 5, mostly fcc metals along [1 1 0], whose measurements are themselves doubtful. Over all, the order was right in 84% of the pairs whose measurements differ by over 30%."}], "members": [{"member": "-2 GPa", "note": "In r²SCAN the path becomes unstable at no more than 7.5% strain and 26.9 GPa, which is 83% of its highest stress, by a soft phonon at q = (0.5, 0, -0.5). Beyond that the crystal would leave this path. It may fail there, or turn into a less symmetric form that carries more, which wasn't followed.", "r2SCAN": 15.0, "PBEsol": 15.0, "RPBE": 12.5}, {"member": "0 GPa", "note": "In r²SCAN the path becomes unstable at about 7.6% strain and 28.1 GPa, which is 83% of its highest stress, by a soft phonon at q = (0.5, 0, -0.5). Beyond that the crystal would leave this path. It may fail there, or turn into a less symmetric form that carries more, which wasn't followed.", "r2SCAN": 15.0, "PBEsol": 15.0, "RPBE": 12.5}, {"member": "4 GPa", "note": "In r²SCAN the path becomes unstable at about 8.2% strain and 31.4 GPa, which is 84% of its highest stress, by a soft phonon at q = (0.5, 0, -0.5). Beyond that the crystal would leave this path. It may fail there, or turn into a less symmetric form that carries more, which wasn't followed.", "r2SCAN": 15.0, "PBEsol": 15.0, "RPBE": 15.0}, {"member": "8 GPa", "note": "In r²SCAN the path becomes unstable at about 8.7% strain and 34.4 GPa, which is 85% of its highest stress, by a soft phonon at q = (0.5, 0, -0.5). Beyond that the crystal would leave this path. It may fail there, or turn into a less symmetric form that carries more, which wasn't followed.", "r2SCAN": 15.0, "PBEsol": 15.0, "RPBE": 15.0}], "agreement": {"margin": 2.0, "all methods": {"on_each_member's_sign": {"agree": 4, "disagree": 0}, "on_each_pair's_order": {"agree": 0, "disagree": 0, "too_close_to_tell": 6}}, "PBEsol against r2SCAN": {"on_each_member's_sign": {"agree": 4, "disagree": 0}, "on_each_pair's_order": {"agree": 0, "disagree": 0, "too_close_to_tell": 6}, "mean_difference": 0.0, "mean_absolute_difference_as_percent_of_the_mean_size": 0.0, "mean_absolute_difference_in_changes_between_members_as_percent_of_their_mean_size": null}, "RPBE against r2SCAN": {"on_each_member's_sign": {"agree": 4, "disagree": 0}, "on_each_pair's_order": {"agree": 0, "disagree": 0, "too_close_to_tell": 6}, "mean_difference": -1.25, "mean_absolute_difference_as_percent_of_the_mean_size": 8.3, "mean_absolute_difference_in_changes_between_members_as_percent_of_their_mean_size": null}}}]}